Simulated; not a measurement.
{"formula": "La7GdO12", "space_group": "I2_12_12_1", "property": "orbital make-up of the electronic states", "method": {"name": "r²SCAN, with Löwdin's projections of the states", "program": "our DFT code", "known_error": "In our tests on 61 crystals, our DFT code and VASP agreed within 0.05 eV on a centre and 1 point on a share nine times in ten, but another choice of orbitals often changes a share by 10 to 60% of itself, and typically moves a centre by 0.1 eV, or by 0.3 for an early metal's d and 0.7 for a metal's p."}, "notes": ["Our DFT code projects the states on free atoms' orbitals, made orthogonal by Löwdin's method, and our own script averages over energy, so counts and shares are approximate.", "A shell's centre is the mean energy of the middle 80% of its filled states, over all its element's atoms, and its marks are the means around their 10% and 90% points. Its count includes its share of the bonds, so a formally empty shell has one too.", "What a shell has below the lowest energy that is counted, as in the 2s bands of N, O and F, is left out, so its count can be short.", "r²SCAN puts Gd's filled 4f states about 3 eV too high, and its empty ones too low.", "Energies are from the valence-band top, and states are counted down to −12 eV. A shell may have gaps between its marks, so its centre is a mean and needn't be a level. Weight in a distant band can pull a mark far out, and the centre too.", "The shares of the highest filled and the lowest empty state are means over any states that are degenerate with them. Those within 0.3 eV can differ, since a flatter band nearby can outweigh that state.", "The d shells of La and Gd are wide enough to take in part of the neighbours' states, so their weight in the filled states can be too high.", "The f shell of La is empty in the free atom, so its count is mixed in from other states, and its weight in the filled states depends much on the projection.", "r²SCAN puts the empty f levels of La too low, so their share of the lowest empty states can be too high.", "These states are calculated without spin–orbit coupling, which would split Gd 4f.", "The remaining notes are on the crystal's structure and ground state.", "The gap in r²SCAN is typically 20 to 30% too narrow, by our tests.", "r²SCAN can choose the wrong magnetic order, or give one to a crystal that really has none."], "caution": "Some of these results are doubtful; see the notes after them.", "structure": {"cell": {"a": 11.294, "b": 11.302, "c": 11.319}, "sites": [["La", "4a", 0.2208, 0, 0.25], ["La", "4a", 0.724, 0, 0.25], ["La", "4b", 0.25, 0.7783, 0], ["La", "4c", 0, 0.25, 0.2186], ["La", "4c", 0, 0.25, 0.7234], ["La", "8d", 0.0011, 0.0038, 0.9975], ["Gd", "4b", 0.25, 0.2811, 0], ["O", "8d", 0.1006, 0.1375, 0.3713], ["O", "8d", 0.108, 0.3556, 0.8741], ["O", "8d", 0.1284, 0.1019, 0.6405], ["O", "8d", 0.129, 0.3973, 0.1356], ["O", "8d", 0.1391, 0.3725, 0.6027], ["O", "8d", 0.1442, 0.1335, 0.0978]], "relaxed_in": "r²SCAN", "starting_structure": "a guess, made by putting other elements into another crystal's structure, and relaxing or resizing it with learned potentials"}, "values": {"filled_shells": {"La 5d": {"electrons_per_atom": 1.2, "centre_eV": -1.62, "lower_mark_eV": -2.3, "upper_mark_eV": -0.7}, "La 4f": {"electrons_per_atom": 0.2, "centre_eV": -0.77, "lower_mark_eV": -1.8, "upper_mark_eV": -0.2}, "Gd 5d": {"electrons_per_atom": 1.2, "centre_eV": -1.58, "lower_mark_eV": -2.2, "upper_mark_eV": -0.7}, "Gd 4f": {"electrons_per_atom": 7.1, "centre_eV": -1.98, "lower_mark_eV": -2.2, "upper_mark_eV": -1.2}, "O 2p": {"electrons_per_atom": 4.8, "centre_eV": -1.12, "lower_mark_eV": -2.1, "upper_mark_eV": -0.2}}, "shares_within_0.3_eV_of_the_valence_band_top_percent": {"O 2p": 87, "La 4f": 4, "La 5d": 2, "Gd 4f": 2, "the rest": 5}, "shares_within_0.3_eV_of_the_conduction_band_bottom_percent": {"La 5d": 24, "La 4f": 15, "O 2p": 7, "Gd 4f": 2, "Gd 5d": 1, "the rest": 51}, "shares_of_the_highest_filled_state_percent": {"O 2p": 84, "Gd 4f": 8, "La 4f": 2, "La 5d": 1, "the rest": 4}, "shares_of_the_lowest_empty_state_percent": {"La 5d": 18, "La 4f": 13, "O 2p": 5, "Gd 4f": 3, "Gd 5d": 1, "the rest": 60}, "other_spins_edge_below_the_valence_band_top_eV": 0.02, "other_spins_edge_above_the_conduction_band_bottom_eV": 0.02, "top_and_bottom_have_opposite_spins": true}, "ground_state": {"method": "r²SCAN", "program": "our DFT code", "energy_above_hull_meV_per_atom": 8, "magnetic_order": "ferromagnetic", "kind_of_order_is_decided_in_this_method": false}, "notes_on_the_results": {"notes": ["The rest of the states lies in shells that aren't named, such as most elements' outer s, or in no orbital, as between the atoms. At the conduction-band bottom it is so large that the named shells are a poor description. Most metals' empty p shells aren't projected on, so their neighbours' counts and shares take in part of that weight.", "The remaining notes are on the crystal's structure and ground state.", "The magnetic order is undecided, since the lowest states are too close to rank with confidence."]}, "run_times": {"this_property": ["Our DFT code, r²SCAN single point with density of states (40 atoms, 4×4×4 k-mesh, 7×7×7 k-mesh for the density of states, spin-polarised): 14 min on 16 vCPUs (AMD EPYC)."]}}